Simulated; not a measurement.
{"material": "Fm-3m SrTe(100) on I4₁/a SrMoO₄(001)", "family": "junctions of semiconductors and insulators", "design": {"substrate": "SrMoO4", "film": "SrTe", "fit": 1}, "method": "One abrupt interface between two stoichiometric slabs in vacuum, at 0 K, with the film strained to the substrate. Each crystal was relaxed beforehand in r²SCAN+rVV10 in VASP. The learned potential PET-MAD ranked its faces and endings, and with D3 chose the arrangement, and but for a ferromagnet set the film's thinning and inner displacements and each slab's far face, which DFT holds as they are. r²SCAN+rVV10 in our DFT code (PAW, 480 eV, dipole correction) relaxed up to 6 Å on each side of the interface, and the same atoms of each slab alone, for up to three pairs of endings. The values are those of the pair with the highest work of separation less what its two cuts cost in the potential. Band edges are those of the unstrained bulk crystals in HSE06, plus any spin–orbit shift from r²SCAN in VASP, lined up by the atoms' potentials in each slab's middle, and followed to the interface along any field there.", "check_against_measurements": {"summary": "The valence offsets were compared with published measurements on 103 pairs, whatever face was measured, and the conduction offsets on 40, many of them derived from measured gaps. They were 0.91 and 0.93 eV off (root mean square). Half of the valence offsets were within 0.38 eV, but 19 missed by over 1 eV, and the worst by 3.9 eV. Sorted afterwards, those with a face that is said to be made neutral by a partly filled plane, or with a warning of a field, did no better than predicting no change, and those with a gap of over 6 eV were about 1.2 eV off. The work and the dipole are unchecked. About a fifth of the library was added after this comparison: most of its magnets, ordered alloys and semimetals, every crystal of over 24 atoms, and those with Pr, Nd or a noble gas.", "properties": {"valence offset": {"bar": "missed, with a mean error in a change of 0.92 eV, against a bar of 0.35 and 1.76 for predicting no change", "least_change_taken_as_resolved": "0.95 eV"}, "conduction offset": {"bar": "missed, with a mean error in a change of 0.70 eV, against a bar of 0.35 and 1.42 for predicting no change", "least_change_taken_as_resolved": "0.95 eV"}}}, "known_limit": "Our DFT code often warns that a k-mesh, which is shifted off Γ, lacks the crystal's symmetry. For 107 bulk crystals with that warning, the HSE06 gaps were within 0.1 eV of VASP's. Its effect on the slabs is untested.", "warnings": ["Nothing tests whether the two crystals would react, or whether this interface could be grown. Other faces, endings or oxygen contents can give very different values."], "substrate": {"formula": "SrMoO4", "space_group": "I4_1/a", "lattice_lengths_A": [5.392, 5.392, 11.893], "face": "(001)", "cells_in_the_ending": 1, "outer_planes_before_relaxing": "O₂, SrMo at 1.0 Å, O₂ at 2.0 Å, O₂ at 3.0 Å", "hse06_gap_eV": 5.18, "spin_orbit_coupling_included": true, "bare_ionisation_energy_eV": 8.21, "bare_electron_affinity_eV": 3.02}, "film": {"formula": "SrTe", "space_group": "Fm-3m", "lattice_lengths_A": [6.679, 6.679, 6.679], "face": "(100)", "cells_in_the_ending": 1, "outer_planes_before_relaxing": "SrTe, SrTe at 3.3 Å", "hse06_gap_eV": 2.2, "spin_orbit_coupling_included": true, "bare_ionisation_energy_eV": 4.66, "bare_electron_affinity_eV": 2.46}, "fit": "5 cells of SrTe(100) on 4 of SrMoO₄(001), with [031] along [100], in 116.3 Å² and 228 atoms; the film is strained by +2.1% and +2.1% in the plane and −0.4% along its normal", "values": {"valence_offset_eV": 3.73, "conduction_offset_eV": 0.75, "work_of_separation_J_per_m2": 0.46, "shortest_distance_across_A": 2.58, "interface_dipole_eV": 0.19, "alignment": "staggered (type II), with the lower conduction edge in SrMoO₄ and the higher valence edge in SrTe"}, "standard_errors": {}, "definitions": {"valence_offset_eV": "The film's valence edge less the substrate's.", "conduction_offset_eV": "The film's conduction edge less the substrate's.", "work_of_separation_J_per_m2": "The energy to part the interface into two relaxed slabs, with the film still strained.", "shortest_distance_across_A": "The shortest distance between an atom of the substrate and one of the film.", "interface_dipole_eV": "How far joining raises the film's levels against the substrate's, from where a common vacuum level puts them."}, "search": ["the learned potential PET-MAD, with D3's dispersion, relaxed 32 placings, and has a work of separation of 0.55 J/m² for this one", "SrMoO₄ ends, before relaxing and in one cell of its face, in O₂, SrMo at 1.0 Å, O₂ at 2.0 Å, O₂ at 3.0 Å", "SrTe ends, before relaxing and in one cell of its face, in SrTe, SrTe at 3.3 Å"], "other_endings": [], "bonding": "shortest distance across 2.58 Å (Sr–O, the film's atom first); contacts within 1.17 times their covalent radii and 0.7 Å of both atoms' shortest: Sr–O 5.2 per nm² at 2.58–2.68 Å, Te–Sr 1.7 per nm² at 3.56 Å", "structure": {"cell_A": [[10.783, 0.0, 0.0], [0.0, 10.783, 0.0], [0.0, 0.0, 51.84]], "symbols": "O O Sr Mo O O O O Sr Mo O O O O Sr Mo O O O O Sr Mo O O O O Sr Mo O O O O Sr Mo O O O O Sr Mo O O O O Sr Mo O O O O Sr Mo O O O O Sr Mo O O O O Sr Mo O O O O Sr Mo O O O O Sr Mo O O O O Sr Mo O O O O Sr Mo O O O O Sr Mo O O O O Sr Mo O O O O Sr Mo O O O O Sr Mo O O O O Sr Mo O O O O Sr Mo O O O O Sr Mo O O O O Sr Mo O O O O Sr Mo O O O O Sr Mo O O O O Sr Mo O O O O Sr Mo O O O O Sr Mo O O Sr Te Sr Te Sr Te Sr Te Sr Te Sr Te Sr Te Sr Te Sr Te Sr Te Sr Te Sr Te Sr Te Sr Te Sr Te Sr Te Sr Te Sr Te Sr Te Sr Te Sr Te Sr Te Sr Te Sr Te Sr Te Sr Te Sr Te Sr Te Sr Te Sr Te", "substrate_atoms": 168, "positions_from_the_learned_potential_A": [[0.83, 4.21, 6.55], [4.55, 1.18, 6.55], [2.69, 2.7, 7.52], [5.39, 5.39, 7.54], [4.1, 4.54, 8.46], [1.29, 0.85, 8.46], [1.27, 3.49, 9.48], [4.12, 1.9, 9.48], [2.69, 5.39, 10.45], [5.39, 2.7, 10.44], [4.63, 3.95, 11.43], [0.76, 1.44, 11.43], [3.46, 1.42, 12.45], [1.93, 3.97, 12.45], [5.39, 5.39, 13.43], [2.7, 2.7, 13.43], [1.42, 1.93, 14.41], [3.97, 3.46, 14.41], [3.97, 0.76, 15.42], [1.42, 4.63, 15.42], [5.39, 2.7, 16.4], [2.7, 5.39, 16.4], [1.93, 1.27, 17.38], [3.46, 4.12, 17.38], [0.76, 4.12, 18.39], [4.63, 1.27, 18.39], [2.7, 2.7, 19.37], [5.39, 5.39, 19.37], [4.12, 4.63, 20.35], [1.27, 0.76, 20.35], [1.3, 3.45, 21.5], [4.14, 1.97, 21.45], [2.7, 5.39, 22.4], [5.4, 2.75, 22.43], [4.67, 4.09, 23.37], [0.85, 1.38, 23.36], [3.7, 1.59, 24.25], [1.88, 3.87, 24.68], [10.76, 10.76, 25.27], [2.88, 2.63, 25.44], [1.99, 1.38, 26.34], [4.18, 3.45, 26.37], [0.83, 9.61, 6.55], [4.55, 6.58, 6.55], [2.69, 8.09, 7.52], [5.39, 0.0, 7.54], [4.1, 9.93, 8.46], [1.29, 6.24, 8.46], [1.27, 8.88, 9.48], [4.12, 7.3, 9.48], [2.69, 0.0, 10.45], [5.39, 8.09, 10.44], [4.63, 9.35, 11.43], [0.76, 6.83, 11.43], [3.46, 6.82, 12.45], [1.93, 9.36, 12.45], [5.39, 10.78, 13.43], [2.7, 8.09, 13.43], [1.42, 7.33, 14.41], [3.97, 8.85, 14.41], [3.97, 6.15, 15.42], [1.42, 10.02, 15.42], [5.39, 8.09, 16.4], [2.7, 10.78, 16.4], [1.93, 6.66, 17.38], [3.46, 9.51, 17.38], [0.76, 9.51, 18.39], [4.63, 6.66, 18.39], [2.7, 8.09, 19.37], [5.39, 10.78, 19.37], [4.12, 10.02, 20.35], [1.27, 6.15, 20.35], [1.25, 8.81, 21.45], [4.09, 7.34, 21.5], [2.7, 10.78, 22.32], [5.38, 8.15, 22.4], [4.55, 9.41, 23.35], [0.72, 6.69, 23.37], [3.52, 6.91, 24.67], [1.7, 9.19, 24.25], [10.66, 5.28, 25.35], [2.51, 8.15, 25.44], [1.22, 7.32, 26.36], [3.41, 9.4, 26.34], [6.22, 4.21, 6.55], [9.94, 1.18, 6.55], [8.08, 2.7, 7.52], [10.78, 5.39, 7.54], [9.49, 4.54, 8.46], [6.68, 0.85, 8.46], [6.66, 3.49, 9.48], [9.51, 1.9, 9.48], [8.09, 5.39, 10.45], [10.78, 2.7, 10.44], [10.02, 3.95, 11.43], [6.15, 1.44, 11.43], [8.85, 1.42, 12.45], [7.33, 3.97, 12.45], [10.78, 5.39, 13.43], [8.09, 2.7, 13.43], [6.82, 1.93, 14.41], [9.36, 3.46, 14.41], [9.36, 0.76, 15.42], [6.82, 4.63, 15.42], [10.78, 2.7, 16.4], [8.09, 5.39, 16.4], [7.33, 1.27, 17.38], [8.85, 4.12, 17.38], [6.15, 4.12, 18.39], [10.02, 1.27, 18.39], [8.09, 2.7, 19.37], [10.78, 5.39, 19.37], [9.51, 4.63, 20.35], [6.66, 0.76, 20.35], [6.66, 3.47, 21.42], [9.59, 1.92, 21.33], [8.09, 5.39, 22.32], [0.02, 2.63, 22.4], [9.99, 3.9, 23.38], [6.27, 1.53, 23.39], [9.02, 1.36, 24.05], [7.41, 4.04, 24.45], [5.42, 0.02, 25.28], [8.25, 2.59, 25.08], [7.17, 1.71, 26.11], [9.56, 3.06, 26.19], [6.22, 9.61, 6.55], [9.94, 6.58, 6.55], [8.08, 8.09, 7.52], [10.78, 0.0, 7.54], [9.49, 9.93, 8.46], [6.68, 6.24, 8.46], [6.66, 8.88, 9.48], [9.51, 7.3, 9.48], [8.09, 0.0, 10.45], [10.78, 8.09, 10.44], [10.02, 9.35, 11.43], [6.15, 6.83, 11.43], [8.85, 6.82, 12.45], [7.33, 9.36, 12.45], [10.78, 10.78, 13.43], [8.09, 8.09, 13.43], [6.82, 7.33, 14.41], [9.36, 8.85, 14.41], [9.36, 6.15, 15.42], [6.82, 10.02, 15.42], [10.78, 8.09, 16.4], [8.09, 10.78, 16.4], [7.33, 6.66, 17.38], [8.85, 9.51, 17.38], [6.15, 9.51, 18.39], [10.02, 6.66, 18.39], [8.09, 8.09, 19.37], [10.78, 10.78, 19.37], [9.51, 10.02, 20.35], [6.66, 6.15, 20.35], [6.59, 8.86, 21.33], [9.52, 7.31, 21.41], [8.09, 0.0, 22.21], [10.78, 8.03, 22.42], [9.9, 9.25, 23.38], [6.19, 6.89, 23.38], [8.78, 6.74, 24.44], [7.16, 9.43, 24.05], [5.52, 5.5, 25.35], [7.94, 8.19, 25.07], [6.63, 7.72, 26.19], [9.03, 9.07, 26.1], [8.1, 5.38, 45.17], [9.18, 2.15, 45.29], [9.18, 2.14, 41.97], [8.1, 5.38, 41.93], [8.09, 5.38, 38.64], [9.17, 2.14, 38.64], [9.17, 2.14, 35.31], [8.09, 5.38, 35.31], [8.1, 5.38, 31.91], [9.12, 2.18, 32.01], [9.08, 2.26, 28.6], [8.09, 5.38, 28.53], [10.26, 9.69, 45.17], [0.55, 6.46, 45.29], [0.56, 6.46, 41.97], [10.25, 9.69, 41.93], [10.25, 9.69, 38.64], [0.55, 6.46, 38.64], [0.55, 6.46, 35.31], [10.25, 9.69, 35.31], [10.27, 9.76, 32.0], [0.54, 6.52, 32.07], [0.71, 6.73, 28.81], [10.34, 9.92, 28.77], [3.79, 7.54, 45.17], [4.87, 4.3, 45.29], [4.87, 4.3, 41.97], [3.78, 7.54, 41.93], [3.78, 7.54, 38.64], [4.86, 4.3, 38.64], [4.86, 4.3, 35.31], [3.78, 7.54, 35.31], [3.83, 7.52, 31.97], [4.86, 4.24, 32.07], [4.69, 4.03, 28.81], [3.96, 7.28, 28.75], [5.94, 1.07, 45.17], [7.02, 8.62, 45.29], [7.03, 8.61, 41.97], [5.94, 1.07, 41.93], [5.94, 1.07, 38.64], [7.02, 8.61, 38.64], [7.02, 8.61, 35.31], [5.94, 1.07, 35.31], [5.92, 0.99, 32.0], [7.06, 8.58, 32.01], [7.09, 8.5, 28.6], [5.83, 0.84, 28.77], [1.63, 3.22, 45.17], [2.71, 10.77, 45.29], [2.71, 10.77, 41.97], [1.63, 3.22, 41.93], [1.62, 3.22, 38.64], [2.7, 10.77, 38.64], [2.7, 10.77, 35.31], [1.62, 3.22, 35.31], [1.58, 3.24, 31.97], [2.7, 10.77, 32.0], [2.7, 10.78, 28.5], [1.44, 3.49, 28.76]], "relaxed_positions_A": [[0.83, 4.21, 6.55], [4.55, 1.18, 6.55], [2.69, 2.7, 7.52], [5.39, 5.39, 7.54], [4.1, 4.54, 8.46], [1.29, 0.85, 8.46], [1.27, 3.49, 9.48], [4.12, 1.9, 9.48], [2.69, 5.39, 10.45], [5.39, 2.7, 10.44], [4.63, 3.95, 11.43], [0.76, 1.44, 11.43], [3.46, 1.42, 12.45], [1.93, 3.97, 12.45], [5.39, 5.39, 13.43], [2.7, 2.7, 13.43], [1.42, 1.93, 14.41], [3.97, 3.46, 14.41], [3.97, 0.76, 15.42], [1.42, 4.63, 15.42], [5.39, 2.7, 16.4], [2.7, 5.39, 16.4], [1.93, 1.27, 17.38], [3.46, 4.12, 17.38], [0.76, 4.12, 18.39], [4.63, 1.27, 18.39], [2.7, 2.7, 19.37], [5.39, 5.39, 19.37], [4.12, 4.63, 20.35], [1.27, 0.76, 20.35], [1.29, 3.45, 21.46], [4.15, 1.97, 21.41], [2.7, 5.39, 22.45], [5.4, 2.75, 22.41], [4.71, 4.11, 23.34], [0.85, 1.38, 23.32], [3.72, 1.62, 24.18], [1.89, 3.87, 24.62], [10.77, 10.79, 25.28], [2.9, 2.64, 25.4], [2.04, 1.35, 26.27], [4.21, 3.45, 26.31], [0.83, 9.61, 6.55], [4.55, 6.58, 6.55], [2.69, 8.09, 7.52], [5.39, 0.0, 7.54], [4.1, 9.93, 8.46], [1.29, 6.24, 8.46], [1.27, 8.88, 9.48], [4.12, 7.3, 9.48], [2.69, 0.0, 10.45], [5.39, 8.09, 10.44], [4.63, 9.35, 11.43], [0.76, 6.83, 11.43], [3.46, 6.82, 12.45], [1.93, 9.36, 12.45], [5.39, 10.78, 13.43], [2.7, 8.09, 13.43], [1.42, 7.33, 14.41], [3.97, 8.85, 14.41], [3.97, 6.15, 15.42], [1.42, 10.02, 15.42], [5.39, 8.09, 16.4], [2.7, 10.78, 16.4], [1.93, 6.66, 17.38], [3.46, 9.51, 17.38], [0.76, 9.51, 18.39], [4.63, 6.66, 18.39], [2.7, 8.09, 19.37], [5.39, 10.78, 19.37], [4.12, 10.02, 20.35], [1.27, 6.15, 20.35], [1.24, 8.81, 21.41], [4.1, 7.33, 21.46], [2.7, 10.78, 22.34], [5.38, 8.15, 22.38], [4.54, 9.4, 23.32], [0.69, 6.67, 23.34], [3.5, 6.91, 24.62], [1.67, 9.17, 24.19], [10.64, 5.23, 25.39], [2.49, 8.15, 25.4], [1.19, 7.33, 26.31], [3.36, 9.42, 26.27], [6.22, 4.21, 6.55], [9.94, 1.18, 6.55], [8.08, 2.7, 7.52], [10.78, 5.39, 7.54], [9.49, 4.54, 8.46], [6.68, 0.85, 8.46], [6.66, 3.49, 9.48], [9.51, 1.9, 9.48], [8.09, 5.39, 10.45], [10.78, 2.7, 10.44], [10.02, 3.95, 11.43], [6.15, 1.44, 11.43], [8.85, 1.42, 12.45], [7.33, 3.97, 12.45], [10.78, 5.39, 13.43], [8.09, 2.7, 13.43], [6.82, 1.93, 14.41], [9.36, 3.46, 14.41], [9.36, 0.76, 15.42], [6.82, 4.63, 15.42], [10.78, 2.7, 16.4], [8.09, 5.39, 16.4], [7.33, 1.27, 17.38], [8.85, 4.12, 17.38], [6.15, 4.12, 18.39], [10.02, 1.27, 18.39], [8.09, 2.7, 19.37], [10.78, 5.39, 19.37], [9.51, 4.63, 20.35], [6.66, 0.76, 20.35], [6.65, 3.47, 21.39], [9.6, 1.93, 21.28], [8.09, 5.39, 22.35], [0.01, 2.64, 22.38], [10.0, 3.9, 23.35], [6.28, 1.53, 23.36], [9.04, 1.37, 23.97], [7.41, 4.04, 24.44], [5.41, -0.01, 25.28], [8.23, 2.56, 25.04], [7.15, 1.63, 26.03], [9.55, 2.98, 26.15], [6.22, 9.61, 6.55], [9.94, 6.58, 6.55], [8.08, 8.09, 7.52], [10.78, 0.0, 7.54], [9.49, 9.93, 8.46], [6.68, 6.24, 8.46], [6.66, 8.88, 9.48], [9.51, 7.3, 9.48], [8.09, 0.0, 10.45], [10.78, 8.09, 10.44], [10.02, 9.35, 11.43], [6.15, 6.83, 11.43], [8.85, 6.82, 12.45], [7.33, 9.36, 12.45], [10.78, 10.78, 13.43], [8.09, 8.09, 13.43], [6.82, 7.33, 14.41], [9.36, 8.85, 14.41], [9.36, 6.15, 15.42], [6.82, 10.02, 15.42], [10.78, 8.09, 16.4], [8.09, 10.78, 16.4], [7.33, 6.66, 17.38], [8.85, 9.51, 17.38], [6.15, 9.51, 18.39], [10.02, 6.66, 18.39], [8.09, 8.09, 19.37], [10.78, 10.78, 19.37], [9.51, 10.02, 20.35], [6.66, 6.15, 20.35], [6.58, 8.86, 21.28], [9.52, 7.31, 21.39], [8.09, -0.0, 22.21], [10.78, 8.03, 22.41], [9.89, 9.25, 23.36], [6.18, 6.88, 23.35], [8.77, 6.75, 24.43], [7.14, 9.42, 23.97], [5.54, 5.55, 25.4], [7.95, 8.22, 25.04], [6.63, 7.8, 26.15], [9.03, 9.15, 26.03], [8.1, 5.39, 45.12], [9.18, 2.15, 45.24], [9.18, 2.15, 41.92], [8.1, 5.39, 41.88], [8.09, 5.39, 38.59], [9.17, 2.15, 38.59], [9.17, 2.15, 35.27], [8.09, 5.39, 35.27], [8.09, 5.39, 31.89], [9.12, 2.19, 31.94], [9.08, 2.26, 28.6], [8.09, 5.39, 28.36], [10.26, 9.7, 45.12], [0.55, 6.46, 45.24], [0.55, 6.46, 41.92], [10.25, 9.7, 41.88], [10.25, 9.7, 38.59], [0.54, 6.46, 38.59], [0.54, 6.46, 35.27], [10.25, 9.7, 35.27], [10.26, 9.77, 31.99], [0.53, 6.53, 32.0], [0.71, 6.77, 28.78], [10.34, 9.94, 28.71], [3.79, 7.54, 45.12], [4.86, 4.31, 45.24], [4.87, 4.3, 41.92], [3.78, 7.54, 41.88], [3.78, 7.54, 38.59], [4.86, 4.31, 38.59], [4.86, 4.31, 35.27], [3.78, 7.54, 35.27], [3.82, 7.52, 31.93], [4.87, 4.24, 32.0], [4.68, 4.0, 28.78], [3.98, 7.23, 28.64], [5.94, 1.07, 45.12], [7.02, 8.62, 45.24], [7.02, 8.62, 41.92], [5.94, 1.07, 41.88], [5.93, 1.07, 38.59], [7.01, 8.62, 38.59], [7.01, 8.62, 35.27], [5.93, 1.07, 35.27], [5.92, 1.0, 31.99], [7.06, 8.58, 31.94], [7.1, 8.51, 28.6], [5.84, 0.83, 28.71], [1.63, 3.23, 45.12], [2.71, 10.78, 45.24], [2.71, 10.77, 41.92], [1.63, 3.23, 41.88], [1.62, 3.23, 38.59], [2.7, 10.78, 38.59], [2.7, 10.78, 35.27], [1.62, 3.23, 35.27], [1.58, 3.25, 31.93], [2.7, 10.78, 31.91], [2.7, 10.78, 28.49], [1.42, 3.54, 28.64]], "largest_force_eV_per_A": 0.041}, "run_times": ["structure search with the learned potential PET-MAD and D3 (228 atoms): 553 s on 16 vCPUs (AMD EPYC).", "r²SCAN+rVV10 potentials and edges of a bulk crystal in our DFT code, 2 runs (2 to 12 atoms): 7 to 10 s each on 16 vCPUs (AMD EPYC, Intel Xeon).", "HSE06 band edges of a bulk crystal in our DFT code, 2 runs (2 to 12 atoms): 7 to 11 s each on 16 vCPUs (AMD EPYC).", "r²SCAN+rVV10 relaxation of a slab in our DFT code, 3 runs (60 to 228 atoms): 44 to 1,066 s each on 16 vCPUs (AMD EPYC, Intel Xeon).", "r²SCAN+rVV10 single point of a slab in our DFT code, 3 runs (60 to 228 atoms): 32 to 236 s each on 16 vCPUs (AMD EPYC, Intel Xeon)."]}